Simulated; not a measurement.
{"material": "P6₃/mmc Ta₂AlC(0001) on P4/nmm SrHBr(001)", "family": "metals on semiconductors and insulators", "design": {"substrate": "SrHBr", "film": "Ta2AlC", "fit": 1}, "method": "One abrupt interface between two stoichiometric slabs in vacuum, at 0 K, with the film strained to the substrate. Indices are on the axes of each space group's standard setting. Each crystal was relaxed beforehand in r²SCAN+rVV10 in VASP. The learned potential PET-MAD ranked its faces and endings, and with D3 chose the arrangement, and but for magnetic metals and some other magnets set the film's thinning and inner displacements and each slab's far face, which DFT holds as they are. r²SCAN+rVV10 in our DFT code (PAW, 480 eV, dipole correction) relaxed up to 6 Å on each side of the interface, and the same atoms of each slab alone, for up to three pairs of endings. The values are those of the pair with the highest work of separation less the cost of its two cuts, which is the potential's less what the bare slabs gain in DFT. Band edges are those of the unstrained bulk crystals in HSE06, plus any spin–orbit shift from r²SCAN in VASP, lined up by the atoms' potentials in each slab's middle, and followed to the interface along any field there.", "check_against_measurements": {"summary": "The barriers were compared with published measurements on 249 pairs, whatever face was measured and with a pair's two barriers related by its measured gap, and were 0.45 eV off for electrons and 0.53 for holes (root mean square), with the largest misses on wide gaps. Their differences between two substrates under one metal beat predicting none, though for electrons only narrowly without the gaps of over 5 eV, but those between two metals on one substrate didn't: they were 0.44 eV off against 0.38, though 70% of those measured at 0.2 eV or more had the right sign. The works were compared with those of 62 pairs, mostly from liquid drops on ceramics or glass and then raised by 28% (the median by which the solid metals' calculated surface energies exceed their liquids' measured surface tensions), and were 0.76 J/m² too high on average, most of all on nitrides, SiC and diamond, and their differences were worse than predicting none (1.04 against 0.54 J/m²). The dipole is unchecked. Where two metals' barriers were calculated to differ by 0.65 eV or more, the measured difference was typically a third of that, so a ranking of metals is the calculation's, and may not hold in real contacts. The 25 electron barriers that were calculated at 0.6 eV or less, with 1.5 eV or more for holes, were 0.5 eV too low on average. About a fifth of the library was added after this comparison: most of its magnets, ordered alloys and semimetals, every crystal of over 24 atoms, and those with Pr, Nd or a noble gas. Eleven electron barriers with those metals, seven of them Cr's, were then 0.77 eV off, or 0.43 without Cr on BN, which was 2.2 eV too low. Three more were stopped unfinished.", "properties": {"electron barrier": {"bar": "missed, with an error in a change of substrate of 0.63 eV, against a bar of 0.40 and 1.31 for predicting no change", "least_change_taken_as_resolved": "0.65 eV"}, "hole barrier": {"bar": "missed, with an error in a change of substrate of 0.80 eV, against a bar of 0.40 and 1.71 for predicting no change", "least_change_taken_as_resolved": "0.8 eV"}}, "failed": {"a barrier's change between two metals on one substrate": "an error of 0.44 eV, against a bar of 0.40 and 0.38 for predicting no change", "work of separation": "an error in a change of 1.04 J/m², against a bar of 0.45 and 0.54 for predicting no change"}}, "known_limit": "Against measurements of liquid metals on crystals with a gap, this method's works of separation did worse than predicting no change. They are those of ideal, clean faces, and can be many times the measured ones, above all on diamond, SiC and nitrides.", "warnings": ["Nothing tests how far the two crystals would react in time, or whether this interface could be grown. Other faces, endings or oxygen contents can give very different values."], "substrate": {"formula": "SrHBr", "space_group": "P4/nmm", "lattice_lengths_A": [4.213, 4.213, 7.243], "face": "(001)", "cells_in_the_ending": 1, "outer_planes_before_relaxing": "Br, Sr at 1.2 Å, H₂ at 2.5 Å", "on_the_relaxed_bare_face": "each element's outermost atom lies at a depth of 0.0 Å for Br, 1.3 Å for Sr and 2.6 Å for H", "hse06_gap_eV": 4.78, "r2scan_rvv10_gap_without_spin_orbit_coupling_eV": 4.16, "spin_orbit_coupling_included": true, "bare_ionisation_energy_eV": 6.96, "bare_electron_affinity_eV": 2.19}, "film": {"formula": "Ta2AlC", "space_group": "P6_3/mmc", "lattice_lengths_A": [3.068, 3.068, 13.912], "face": "(0001)", "cells_in_the_ending": 1, "outer_planes_before_relaxing": "Ta, C at 1.3 Å, Ta at 2.5 Å", "on_the_relaxed_bare_face": "each element's outermost atom lies at a depth of 0.0 Å for Ta, 1.2 Å for C and 4.7 Å for Al", "note": "The lattice lengths are the unstrained crystal's, and the bare levels the strained film's.", "bare_work_function_eV": 5.11}, "fit": "15 cells of Ta₂AlC(0001) on 7 of SrHBr(001), with [1-210] along [120], in 124.3 Å² and 246 atoms; the film is strained by +2.8% and −1.1% in the plane and −0.3% along its normal", "values": {"electron_barrier_eV": 1.29, "hole_barrier_eV": 3.48, "work_of_separation_J_per_m2": 0.64, "shortest_distance_across_A": 2.76, "interface_dipole_eV": 1.63}, "standard_errors": {}, "definitions": {"electron_barrier_eV": "The substrate's conduction edge less the Fermi level.", "hole_barrier_eV": "The Fermi level less the substrate's valence edge.", "work_of_separation_J_per_m2": "The energy to part the interface into two relaxed slabs, with the film still strained.", "shortest_distance_across_A": "The shortest distance between an atom of the substrate and one of the film.", "interface_dipole_eV": "How far joining raises the film's levels against the substrate's, from where a common vacuum level puts them."}, "search": ["the learned potential PET-MAD, with D3's dispersion, relaxed 32 placings of 2 pairs of endings, and has a work of separation of 0.60 J/m² for this one", "SrHBr ends, before relaxing and in one cell of its face, in Br, Sr at 1.2 Å, H₂ at 2.5 Å", "Ta₂AlC ends, before relaxing and in one cell of its face, in Ta, C at 1.3 Å, Ta at 2.5 Å"], "other_endings": ["in the same DFT with Ta₂AlC ending in Al, Ta at 2.2 Å, which ranks 0.45 J/m² behind: electron barrier 1.72 eV, hole barrier 3.05 eV, dipole +0.43 eV and work of separation 0.27 J/m², with a bare work function of 4.34 eV for Ta₂AlC and Al–Br nearest across (its joined cell's furthest atom, of Br, moved 0.33 Å)"], "bonding": "shortest distance across 2.76 Å (Ta–Br, the film's atom first); contacts within 1.17 times their covalent radii and 0.7 Å of both atoms' shortest: Ta–Br 10.5 per nm² at 2.76–2.93 Å, Ta–Sr 1.6 per nm² at 3.84–3.93 Å", "structure": {"cell_A": [[4.213, 8.426, 0.0], [-12.64, 4.213, 0.0], [0.0, 0.0, 48.0]], "symbols": "Br Sr H H Sr Br Br Sr H H Sr Br Br Sr H H Sr Br Br Sr H H Sr Br Br Sr H H Sr Br Br Sr H H Sr Br Br Sr H H Sr Br Br Sr H H Sr Br Br Sr H H Sr Br Br Sr H H Sr Br Br Sr H H Sr Br Br Sr H H Sr Br Br Sr H H Sr Br Br Sr H H Sr Br Br Sr H H Sr Br Br Sr H H Sr Br Br Sr H H Sr Br Br Sr H H Sr Br Br Sr H H Sr Br Br Sr H H Sr Br Br Sr H H Sr Br Al Ta C Ta Al Ta C Ta Al Ta C Ta Al Ta C Ta Al Ta C Ta Al Ta C Ta Al Ta C Ta Al Ta C Ta Al Ta C Ta Al Ta C Ta Al Ta C Ta Al Ta C Ta Al Ta C Ta Al Ta C Ta Al Ta C Ta Al Ta C Ta Al Ta C Ta Al Ta C Ta Al Ta C Ta Al Ta C Ta Al Ta C Ta Al Ta C Ta Al Ta C Ta Al Ta C Ta Al Ta C Ta Al Ta C Ta Al Ta C Ta Al Ta C Ta Al Ta C Ta Al Ta C Ta", "substrate_atoms": 126, "positions_from_the_learned_potential_A": [[-6.32, 4.22, 7.21], [-8.43, 6.32, 8.49], [-8.42, 4.22, 9.82], [-6.32, 6.32, 9.82], [-6.33, 4.22, 11.17], [-8.43, 6.32, 12.35], [-6.32, 4.21, 14.55], [-8.43, 6.32, 15.71], [-8.43, 4.21, 17.07], [-6.32, 6.32, 17.07], [-6.32, 4.21, 18.43], [-8.43, 6.32, 19.59], [-6.32, 4.21, 21.79], [-8.42, 6.31, 22.96], [-8.43, 4.23, 24.39], [-6.29, 6.32, 24.49], [-6.29, 4.18, 25.71], [-8.57, 6.35, 26.91], [-6.32, 8.43, 7.21], [-8.43, 10.53, 8.49], [-8.42, 8.43, 9.82], [-6.32, 10.53, 9.82], [-6.33, 8.43, 11.17], [-8.43, 10.53, 12.35], [-6.32, 8.43, 14.55], [-8.43, 10.53, 15.71], [-8.43, 8.43, 17.07], [-6.32, 10.53, 17.07], [-6.32, 8.43, 18.43], [-8.43, 10.53, 19.59], [-6.32, 8.43, 21.79], [-8.41, 10.49, 22.95], [-8.42, 8.34, 24.34], [-6.28, 10.52, 24.38], [-6.32, 8.44, 25.81], [-8.61, 10.49, 26.5], [-2.11, 4.22, 7.21], [-4.21, 6.32, 8.49], [-4.21, 4.22, 9.82], [-2.11, 6.32, 9.82], [-2.11, 4.22, 11.17], [-4.21, 6.32, 12.35], [-2.11, 4.21, 14.55], [-4.21, 6.32, 15.71], [-4.21, 4.21, 17.07], [-2.11, 6.32, 17.07], [-2.11, 4.21, 18.43], [-4.21, 6.32, 19.59], [-2.11, 4.21, 21.79], [-4.23, 6.35, 22.94], [-4.24, 4.27, 24.25], [-2.14, 6.38, 24.33], [-2.02, 4.18, 25.38], [-3.93, 5.84, 27.05], [-2.11, 8.43, 7.21], [-4.21, 10.53, 8.49], [-4.21, 8.43, 9.82], [-2.11, 10.53, 9.82], [-2.11, 8.43, 11.17], [-4.21, 10.53, 12.35], [-2.11, 8.43, 14.55], [-4.21, 10.53, 15.71], [-4.21, 8.43, 17.07], [-6.32, 2.11, 17.07], [-2.11, 8.43, 18.43], [-4.21, 10.53, 19.59], [-2.11, 8.43, 21.79], [-4.23, 10.54, 22.97], [-4.23, 8.4, 24.47], [-2.16, 10.54, 24.36], [-2.13, 8.48, 25.76], [-4.2, 10.67, 26.83], [-10.53, 4.22, 7.21], [0.0, 2.11, 8.49], [-12.64, 4.22, 9.82], [-10.54, 6.32, 9.82], [-10.54, 4.22, 11.17], [-0.0, 2.11, 12.35], [-10.53, 4.21, 14.55], [-0.0, 2.11, 15.71], [0.0, 0.0, 17.07], [-10.53, 6.32, 17.07], [-10.53, 4.21, 18.43], [-0.0, 2.11, 19.59], [-10.53, 4.21, 21.79], [0.04, 2.1, 22.86], [-8.39, 12.61, 24.23], [-10.51, 6.3, 24.32], [-10.58, 4.21, 25.69], [-0.13, 2.12, 26.48], [2.11, 4.22, 7.21], [0.0, 6.32, 8.49], [0.0, 4.22, 9.82], [2.1, 6.32, 9.82], [2.1, 4.22, 11.17], [0.0, 6.32, 12.35], [2.11, 4.21, 14.55], [0.0, 6.32, 15.71], [-0.0, 4.21, 17.07], [2.11, 6.32, 17.07], [2.11, 4.21, 18.43], [0.0, 6.32, 19.59], [2.11, 4.21, 21.79], [-0.01, 6.35, 22.86], [0.05, 4.26, 24.19], [2.05, 6.31, 24.2], [2.03, 4.23, 25.61], [0.03, 6.43, 26.73], [2.11, 8.43, 7.21], [-4.21, 2.11, 8.49], [0.0, 8.43, 9.82], [-2.11, 2.11, 9.82], [2.1, 8.43, 11.17], [-4.21, 2.11, 12.35], [2.11, 8.43, 14.55], [-4.21, 2.11, 15.71], [-0.0, 8.43, 17.07], [-2.11, 2.11, 17.07], [2.11, 8.43, 18.43], [-4.21, 2.11, 19.59], [2.11, 8.43, 21.79], [-4.25, 2.11, 22.91], [-0.07, 8.41, 24.26], [-2.08, 2.1, 24.08], [2.1, 8.45, 25.4], [-4.0, 2.15, 26.44], [0.89, 3.55, 40.79], [-10.16, 7.02, 38.58], [-10.24, 8.8, 37.33], [0.91, 3.56, 36.08], [-10.12, 7.02, 33.86], [0.89, 3.56, 31.65], [-10.23, 8.81, 30.4], [-10.16, 7.06, 29.17], [-2.2, 3.26, 40.79], [-0.61, 2.52, 38.58], [-0.69, 4.3, 37.33], [-2.18, 3.27, 36.08], [-0.57, 2.53, 33.86], [-2.19, 3.27, 31.65], [-0.69, 4.29, 30.39], [-0.6, 2.51, 29.11], [-6.98, 5.51, 40.79], [-5.38, 4.77, 38.58], [-5.46, 6.55, 37.33], [-6.96, 5.52, 36.08], [-5.35, 4.78, 33.86], [-6.96, 5.53, 31.66], [-5.48, 6.55, 30.4], [-5.42, 4.76, 29.19], [-10.07, 5.23, 40.79], [-8.47, 4.49, 38.58], [-8.55, 6.27, 37.33], [-10.05, 5.24, 36.08], [-8.44, 4.5, 33.86], [-10.04, 5.26, 31.67], [-8.56, 6.27, 30.4], [-8.48, 4.52, 29.16], [-0.52, 0.74, 40.79], [-11.56, 4.21, 38.58], [-11.64, 5.99, 37.33], [-0.5, 0.75, 36.08], [-11.53, 4.22, 33.86], [-0.49, 0.77, 31.66], [-11.63, 6.01, 30.4], [-11.54, 4.21, 29.25], [0.61, 8.88, 40.79], [2.2, 8.14, 38.58], [-2.09, 1.49, 37.33], [0.63, 8.89, 36.08], [2.23, 8.15, 33.86], [0.61, 8.9, 31.65], [-2.1, 1.51, 30.42], [2.22, 8.16, 29.27], [-5.29, 2.98, 40.79], [-3.7, 2.24, 38.58], [-3.78, 4.02, 37.33], [-5.27, 2.99, 36.08], [-3.66, 2.25, 33.86], [-5.27, 2.98, 31.63], [-3.8, 4.0, 30.39], [-3.69, 2.2, 29.11], [-4.17, 11.13, 40.79], [-2.57, 10.39, 38.58], [-6.87, 3.74, 37.33], [-4.15, 11.14, 36.08], [-2.54, 10.4, 33.86], [-4.14, 11.14, 31.65], [-6.89, 3.74, 30.4], [-2.57, 10.37, 29.15], [-7.26, 10.85, 40.79], [-5.66, 10.11, 38.58], [-9.96, 3.46, 37.33], [-7.24, 10.86, 36.08], [-5.63, 10.11, 33.86], [-7.23, 10.85, 31.66], [-9.94, 3.48, 30.43], [-5.67, 10.11, 29.16], [2.29, 6.35, 40.79], [-8.75, 9.83, 38.58], [-8.84, 11.61, 37.33], [2.31, 6.36, 36.08], [-8.72, 9.83, 33.86], [2.31, 6.36, 31.66], [-8.83, 11.6, 30.45], [-8.75, 9.88, 29.12], [-0.8, 6.07, 40.79], [0.8, 5.33, 38.58], [0.71, 7.11, 37.33], [-0.78, 6.08, 36.08], [0.83, 5.34, 33.86], [-0.78, 6.08, 31.65], [0.72, 7.11, 30.42], [0.81, 5.34, 29.17], [-2.48, 8.6, 40.79], [-0.89, 7.86, 38.58], [-0.97, 9.64, 37.33], [-2.46, 8.61, 36.08], [-0.86, 7.87, 33.86], [-2.48, 8.61, 31.65], [-0.99, 9.63, 30.38], [-0.9, 7.83, 29.19], [-5.57, 8.32, 40.79], [-3.98, 7.58, 38.58], [-4.06, 9.36, 37.33], [-5.55, 8.33, 36.08], [-3.94, 7.59, 33.86], [-5.54, 8.33, 31.65], [-4.07, 9.36, 30.38], [-3.97, 7.57, 29.16], [-8.66, 8.04, 40.79], [-7.07, 7.3, 38.58], [-7.15, 9.08, 37.33], [-8.64, 8.05, 36.08], [-7.03, 7.31, 33.86], [-8.64, 8.05, 31.64], [-7.15, 9.09, 30.41], [-7.06, 7.34, 29.19], [-3.89, 5.79, 40.79], [-2.29, 5.05, 38.58], [-2.38, 6.83, 37.33], [-3.87, 5.8, 36.08], [-2.26, 5.06, 33.86], [-3.88, 5.81, 31.66], [-2.38, 6.82, 30.41], [-2.32, 5.0, 29.21]], "relaxed_positions_A": [[-6.32, 4.22, 7.21], [-8.43, 6.32, 8.49], [-8.42, 4.22, 9.82], [-6.32, 6.32, 9.82], [-6.33, 4.22, 11.17], [-8.43, 6.32, 12.35], [-6.32, 4.21, 14.55], [-8.43, 6.32, 15.71], [-8.43, 4.21, 17.07], [-6.32, 6.32, 17.07], [-6.32, 4.21, 18.43], [-8.43, 6.32, 19.59], [-6.32, 4.21, 21.79], [-8.41, 6.31, 22.94], [-8.41, 4.22, 24.35], [-6.32, 6.31, 24.47], [-6.32, 4.16, 25.71], [-8.57, 6.32, 27.04], [-6.32, 8.43, 7.21], [-8.43, 10.53, 8.49], [-8.42, 8.43, 9.82], [-6.32, 10.53, 9.82], [-6.33, 8.43, 11.17], [-8.43, 10.53, 12.35], [-6.32, 8.43, 14.55], [-8.43, 10.53, 15.71], [-8.43, 8.43, 17.07], [-6.32, 10.53, 17.07], [-6.32, 8.43, 18.43], [-8.43, 10.53, 19.59], [-6.32, 8.43, 21.79], [-8.43, 10.5, 22.97], [-8.42, 8.33, 24.35], [-6.28, 10.5, 24.32], [-6.36, 8.43, 25.77], [-8.55, 10.58, 26.5], [-2.11, 4.22, 7.21], [-4.21, 6.32, 8.49], [-4.21, 4.22, 9.82], [-2.11, 6.32, 9.82], [-2.11, 4.22, 11.17], [-4.21, 6.32, 12.35], [-2.11, 4.21, 14.55], [-4.21, 6.32, 15.71], [-4.21, 4.21, 17.07], [-2.11, 6.32, 17.07], [-2.11, 4.21, 18.43], [-4.21, 6.32, 19.59], [-2.11, 4.21, 21.79], [-4.21, 6.32, 22.95], [-4.22, 4.3, 24.28], [-2.11, 6.34, 24.35], [-1.99, 4.17, 25.55], [-3.98, 5.88, 27.11], [-2.11, 8.43, 7.21], [-4.21, 10.53, 8.49], [-4.21, 8.43, 9.82], [-2.11, 10.53, 9.82], [-2.11, 8.43, 11.17], [-4.21, 10.53, 12.35], [-2.11, 8.43, 14.55], [-4.21, 10.53, 15.71], [-4.21, 8.43, 17.07], [-6.32, 2.11, 17.07], [-2.11, 8.43, 18.43], [-4.21, 10.53, 19.59], [-2.11, 8.43, 21.79], [-4.22, 10.51, 22.96], [-4.23, 8.35, 24.4], [-2.16, 10.53, 24.3], [-2.09, 8.45, 25.69], [-4.2, 10.45, 26.76], [-10.53, 4.22, 7.21], [0.0, 2.11, 8.49], [-12.64, 4.22, 9.82], [-10.54, 6.32, 9.82], [-10.54, 4.22, 11.17], [0.0, 2.11, 12.35], [-10.53, 4.21, 14.55], [0.0, 2.11, 15.71], [0.0, 0.0, 17.07], [-10.53, 6.32, 17.07], [-10.53, 4.21, 18.43], [0.0, 2.11, 19.59], [-10.53, 4.21, 21.79], [0.05, 2.11, 22.9], [-8.38, 12.63, 24.2], [-10.46, 6.31, 24.32], [-10.52, 4.18, 25.64], [-0.01, 2.06, 26.49], [2.11, 4.22, 7.21], [0.0, 6.32, 8.49], [0.0, 4.22, 9.82], [2.1, 6.32, 9.82], [2.1, 4.22, 11.17], [0.0, 6.32, 12.35], [2.11, 4.21, 14.55], [0.0, 6.32, 15.71], [0.0, 4.21, 17.07], [2.11, 6.32, 17.07], [2.11, 4.21, 18.43], [0.0, 6.32, 19.59], [2.11, 4.21, 21.79], [-0.01, 6.34, 22.88], [0.05, 4.29, 24.25], [2.04, 6.32, 24.22], [2.06, 4.26, 25.66], [0.1, 6.58, 26.84], [2.11, 8.43, 7.21], [-4.21, 2.11, 8.49], [0.0, 8.43, 9.82], [-2.11, 2.11, 9.82], [2.1, 8.43, 11.17], [-4.21, 2.11, 12.35], [2.11, 8.43, 14.55], [-4.21, 2.11, 15.71], [0.0, 8.43, 17.07], [-2.11, 2.11, 17.07], [2.11, 8.43, 18.43], [-4.21, 2.11, 19.59], [2.11, 8.43, 21.79], [-4.22, 2.13, 22.94], [-0.03, 8.41, 24.23], [-2.06, 2.13, 24.12], [2.12, 8.5, 25.44], [-4.07, 2.17, 26.41], [0.87, 3.56, 40.88], [-10.17, 7.03, 38.66], [-10.26, 8.81, 37.42], [0.89, 3.57, 36.17], [-10.14, 7.04, 33.95], [0.88, 3.57, 31.72], [-10.27, 8.83, 30.47], [-10.19, 7.08, 29.26], [-2.22, 3.28, 40.88], [-0.62, 2.53, 38.66], [-0.71, 4.32, 37.42], [-2.2, 3.29, 36.17], [-0.59, 2.54, 33.95], [-2.22, 3.27, 31.72], [-0.73, 4.3, 30.46], [-0.65, 2.51, 29.21], [-6.99, 5.52, 40.88], [-5.4, 4.78, 38.66], [-5.48, 6.56, 37.42], [-6.97, 5.53, 36.17], [-5.37, 4.79, 33.95], [-6.98, 5.53, 31.73], [-5.5, 6.55, 30.49], [-5.46, 4.77, 29.29], [-10.08, 5.24, 40.88], [-8.49, 4.5, 38.66], [-8.57, 6.28, 37.42], [-10.06, 5.25, 36.17], [-8.46, 4.51, 33.95], [-10.06, 5.27, 31.73], [-8.59, 6.28, 30.45], [-8.51, 4.52, 29.27], [-0.53, 0.75, 40.88], [-11.58, 4.22, 38.66], [-11.66, 6.0, 37.42], [-0.51, 0.76, 36.17], [-11.55, 4.23, 33.95], [-0.51, 0.77, 31.74], [-11.67, 6.02, 30.46], [-11.58, 4.23, 29.34], [0.59, 8.89, 40.88], [2.18, 8.15, 38.66], [-2.11, 1.51, 37.42], [0.61, 8.9, 36.17], [2.22, 8.16, 33.95], [0.59, 8.9, 31.73], [-2.14, 1.53, 30.48], [2.17, 8.18, 29.36], [-5.31, 3.0, 40.88], [-3.71, 2.25, 38.66], [-3.8, 4.03, 37.42], [-5.29, 3.01, 36.17], [-3.68, 2.26, 33.95], [-5.29, 2.99, 31.71], [-3.82, 4.02, 30.45], [-3.76, 2.2, 29.17], [-4.18, 11.14, 40.88], [-2.59, 10.4, 38.66], [-6.89, 3.75, 37.42], [-4.17, 11.15, 36.17], [-2.56, 10.41, 33.95], [-4.16, 11.14, 31.73], [-6.91, 3.75, 30.49], [-2.63, 10.41, 29.23], [-7.27, 10.86, 40.88], [-5.68, 10.12, 38.66], [-9.98, 3.47, 37.42], [-7.26, 10.87, 36.17], [-5.65, 10.13, 33.95], [-7.26, 10.87, 31.73], [-9.98, 3.47, 30.49], [-5.7, 10.13, 29.24], [2.28, 6.37, 40.88], [-8.77, 9.84, 38.66], [-8.85, 11.62, 37.42], [2.3, 6.38, 36.17], [-8.74, 9.85, 33.95], [2.28, 6.36, 31.73], [-8.86, 11.6, 30.49], [-8.78, 9.86, 29.22], [-0.81, 6.09, 40.88], [0.78, 5.34, 38.66], [0.7, 7.12, 37.42], [-0.79, 6.1, 36.17], [0.81, 5.35, 33.95], [-0.8, 6.08, 31.73], [0.68, 7.1, 30.48], [0.75, 5.33, 29.25], [-2.5, 8.61, 40.88], [-0.91, 7.87, 38.66], [-0.99, 9.65, 37.42], [-2.48, 8.62, 36.17], [-0.87, 7.88, 33.95], [-2.49, 8.62, 31.71], [-1.02, 9.64, 30.44], [-0.92, 7.86, 29.27], [-5.59, 8.33, 40.88], [-3.99, 7.59, 38.66], [-4.08, 9.37, 37.42], [-5.57, 8.34, 36.17], [-3.96, 7.6, 33.95], [-5.57, 8.34, 31.72], [-4.1, 9.37, 30.45], [-4.02, 7.56, 29.31], [-8.68, 8.05, 40.88], [-7.08, 7.31, 38.66], [-7.17, 9.09, 37.42], [-8.66, 8.06, 36.17], [-7.05, 7.32, 33.95], [-8.66, 8.07, 31.72], [-7.17, 9.11, 30.47], [-7.1, 7.35, 29.27], [-3.9, 5.8, 40.88], [-2.31, 5.06, 38.66], [-2.39, 6.84, 37.42], [-3.88, 5.81, 36.17], [-2.28, 5.07, 33.95], [-3.89, 5.8, 31.76], [-2.41, 6.83, 30.49], [-2.35, 5.04, 29.31]], "largest_force_eV_per_A": 0.047}, "run_times": ["structure search with the learned potential PET-MAD and D3 (246 atoms): 307 s on 16 vCPUs (AMD EPYC).", "r²SCAN+rVV10 potentials and edges of a bulk crystal in our DFT code (6 atoms): 4 s on 16 vCPUs (AMD EPYC).", "HSE06 band edges of a bulk crystal in our DFT code (6 atoms): 7 s on 16 vCPUs (AMD EPYC).", "r²SCAN+rVV10 relaxation of a slab in our DFT code, 5 runs (120 to 246 atoms): 60 to 985 s each on 16 vCPUs (AMD EPYC, Intel Xeon).", "r²SCAN+rVV10 single point of a slab in our DFT code, 2 runs (246 atoms): 382 to 403 s each on 60 vCPUs (AMD EPYC, Intel Xeon).", "r²SCAN+rVV10 single point of a slab in our DFT code, 3 runs (120 to 126 atoms): 78 to 245 s each on 16 vCPUs (AMD EPYC, Intel Xeon)."]}